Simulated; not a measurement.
{"material": "Pnma SrSnO₃(001) on Fddd Sc₂Te₃(001)", "family": "junctions of semiconductors and insulators", "design": {"substrate": "Sc2Te3", "film": "SrSnO3", "fit": 1}, "method": "One abrupt interface between two stoichiometric slabs in vacuum, at 0 K, with the film strained to the substrate. Each crystal was relaxed beforehand in r²SCAN+rVV10 in VASP. The learned potential PET-MAD ranked its faces and endings, and with D3 chose the arrangement, and but for a ferromagnet set the film's thinning and inner displacements and each slab's far face, which DFT holds as they are. r²SCAN+rVV10 in our DFT code (PAW, 480 eV, dipole correction) relaxed up to 6 Å on each side of the interface, and the same atoms of each slab alone, for up to three pairs of endings. The values are those of the pair with the highest work of separation less what its two cuts cost in the potential. Band edges are those of the unstrained bulk crystals in HSE06, plus any spin–orbit shift from r²SCAN in VASP, lined up by the atoms' potentials in each slab's middle, and followed to the interface along any field there.", "check_against_measurements": {"summary": "The valence offsets were compared with published measurements on 103 pairs, whatever face was measured, and the conduction offsets on 40, many of them derived from measured gaps. They were 0.91 and 0.93 eV off (root mean square). Half of the valence offsets were within 0.38 eV, but 19 missed by over 1 eV, and the worst by 3.9 eV. Sorted afterwards, those with a face that is said to be made neutral by a partly filled plane, or with a warning of a field, did no better than predicting no change, and those with a gap of over 6 eV were about 1.2 eV off. The work and the dipole are unchecked. About a fifth of the library was added after this comparison: most of its magnets, ordered alloys and semimetals, every crystal of over 24 atoms, and those with Pr, Nd or a noble gas.", "properties": {"valence offset": {"bar": "missed, with a mean error in a change of 0.92 eV, against a bar of 0.35 and 1.76 for predicting no change", "least_change_taken_as_resolved": "0.95 eV"}, "conduction offset": {"bar": "missed, with a mean error in a change of 0.70 eV, against a bar of 0.35 and 1.42 for predicting no change", "least_change_taken_as_resolved": "0.95 eV"}}}, "known_limit": "Where a line on other endings gives only their values, their warnings weren't printed. Such an ending may have a field, charge in its bands, next to no gap or rearranged atoms, as about half of those in a test of junctions did.", "warnings": ["Nothing tests whether the two crystals would react, or whether this interface could be grown. Other faces, endings or oxygen contents can give very different values."], "caution": "Some of these results are doubtful; see the notes after them.", "substrate": {"formula": "Sc2Te3", "space_group": "Fddd", "lattice_lengths_A": [8.261, 11.688, 24.725], "face": "(001)", "cells_in_the_ending": 1, "outer_planes_before_relaxing": "ScTe₂, Sc₂Te₂ at 2.1 Å", "hse06_gap_eV": 0.33, "spin_orbit_coupling_included": true, "bare_ionisation_energy_eV": 4.74, "bare_electron_affinity_eV": 4.41}, "film": {"formula": "SrSnO3", "space_group": "Pnma", "lattice_lengths_A": [5.719, 8.081, 5.718], "face": "(001)", "cells_in_the_ending": 1, "outer_planes_before_relaxing": "O₂, O at 0.9 Å, Sr₂Sn₂ at 1.2 Å, O at 1.6 Å", "hse06_gap_eV": 3.57, "spin_orbit_coupling_included": true, "bare_ionisation_energy_eV": 7.46, "bare_electron_affinity_eV": 3.89}, "fit": "2 cells of SrSnO₃(001) on 2 of Sc₂Te₃(001), with [010] along [100], in 96.6 Å² and 220 atoms; the film is strained by +2.2% and +2.2% in the plane and −1.7% along its normal", "values": {"valence_offset_eV": -3.62, "conduction_offset_eV": -0.37, "work_of_separation_J_per_m2": 1.41, "shortest_distance_across_A": 1.99, "interface_dipole_eV": -0.9, "alignment": "a broken gap (type III), with the lower conduction edge in SrSnO₃ and the higher valence edge in Sc₂Te₃"}, "standard_errors": {"valence_offset_eV": 0.2, "conduction_offset_eV": 0.2}, "definitions": {"valence_offset_eV": "The film's valence edge less the substrate's.", "conduction_offset_eV": "The film's conduction edge less the substrate's.", "work_of_separation_J_per_m2": "The energy to part the interface into two relaxed slabs, with the film still strained.", "shortest_distance_across_A": "The shortest distance between an atom of the substrate and one of the film.", "interface_dipole_eV": "How far joining raises the film's levels against the substrate's, from where a common vacuum level puts them.", "standard_errors": "Rough allowances for tied endings, a field in a slab or charge in r²SCAN's bands. They aren't statistical, and leave out the method's own error."}, "search": ["the learned potential PET-MAD, with D3's dispersion, relaxed 32 placings of 2 pairs of endings, and has a work of separation of 1.53 J/m² for this one", "Sc₂Te₃ ends, before relaxing and in one cell of its face, in ScTe₂, Sc₂Te₂ at 2.1 Å", "SrSnO₃ ends, before relaxing and in one cell of its face, in O₂, O at 0.9 Å, Sr₂Sn₂ at 1.2 Å, O at 1.6 Å"], "other_endings": ["in the same DFT with SrSnO₃ ending in O, O at 0.4 Å, O at 1.2 Å, Sr₂Sn₂ at 1.6 Å, which ranks 0.13 J/m² behind: valence offset −3.30 eV, conduction offset −0.05 eV, dipole −0.59 eV and work of separation 1.44 J/m²"], "bonding": "shortest distance across 1.99 Å (O–Sc, the film's atom first); contacts within 1.17 times their covalent radii and 0.7 Å of both atoms' shortest: O–Sc 4.1 per nm² at 1.99–2.00 Å, Sn–Te 4.1 per nm² at 3.04–3.13 Å, Sr–Te 4.1 per nm² at 3.32–3.53 Å", "structure": {"cell_A": [[-4.768, 6.746, 0.0], [-9.545, -6.746, 0.0], [0.0, 0.0, 57.6]], "symbols": "Te Te Sc Sc Te Te Sc Sc Te Te Te Te Sc Sc Te Te Sc Sc Te Te Te Te Sc Sc Te Te Sc Sc Te Te Te Te Sc Sc Te Te Sc Sc Te Te Te Te Sc Sc Te Te Sc Sc Te Te Te Te Sc Sc Te Te Sc Sc Te Te Te Te Sc Sc Te Te Sc Sc Te Te Te Te Sc Sc Te Te Sc Sc Te Te O O O Sr Sn Sn Sr O O O O O O Sr Sn Sn Sr O O O O O O Sr Sn Sn Sr O O O O O O Sr Sn Sn Sr O O O O O O Sr Sn Sn Sr O O O O O O Sr Sn Sn Sr O O O O O O Sr Sn Sn Sr O O O O O O Sr Sn Sn Sr O O O O O O Sr Sn Sn Sr O O O O O O Sr Sn Sn Sr O O O O O O Sr Sn Sn Sr O O O O O O Sr Sn Sn Sr O O O O O O Sr Sn Sn Sr O O O O O O Sr Sn Sn Sr O O O", "substrate_atoms": 80, "positions_from_the_learned_potential_A": [[-9.68, -1.78, 7.19], [-4.63, 1.78, 7.2], [-11.93, -3.37, 7.74], [-3.58, 0.0, 9.24], [-1.13, 1.58, 9.45], [-13.18, -1.58, 9.45], [-5.96, 3.37, 9.24], [-11.93, -3.37, 11.44], [-4.76, 1.71, 11.37], [-9.55, -1.71, 11.37], [-13.12, -1.69, 13.44], [-1.19, 1.69, 13.44], [-5.96, 3.37, 13.47], [-2.38, 3.37, 15.49], [-9.56, -1.66, 15.5], [-4.75, 1.66, 15.5], [-4.77, 6.75, 15.51], [-5.96, 3.37, 17.53], [-1.19, 1.69, 17.56], [-13.12, -1.69, 17.56], [-4.77, 1.69, 19.62], [-9.54, -1.69, 19.62], [-7.16, 0.0, 19.65], [-8.35, -3.37, 21.67], [-3.56, 5.03, 21.68], [-10.75, -5.03, 21.68], [-10.73, -0.0, 21.69], [-0.0, -0.0, 23.71], [-9.54, -1.69, 23.74], [-4.77, 1.69, 23.74], [-1.21, 1.67, 25.78], [-3.57, 5.06, 25.78], [-10.75, -0.0, 25.88], [-14.28, 0.02, 27.84], [-4.7, 1.59, 27.95], [-9.45, -1.86, 27.63], [-2.41, 3.34, 27.84], [-3.34, -0.54, 30.03], [-3.69, 5.05, 29.89], [-10.73, -5.03, 29.9], [-2.52, -1.78, 7.19], [-11.78, 1.78, 7.2], [-4.77, -3.37, 7.74], [-10.74, 0.0, 9.24], [-8.29, 1.58, 9.45], [-6.03, -1.58, 9.45], [-8.35, -3.37, 9.24], [-4.77, -3.37, 11.44], [-7.15, -5.04, 11.37], [-7.16, 5.04, 11.37], [-5.96, -1.69, 13.44], [-8.35, 1.69, 13.44], [-8.35, -3.37, 13.47], [-4.77, -3.37, 15.49], [-2.4, -1.66, 15.5], [-11.91, 1.66, 15.5], [-7.16, -0.0, 15.51], [-8.35, -3.37, 17.53], [-8.35, 1.69, 17.56], [-5.96, -1.69, 17.56], [-7.16, -5.06, 19.62], [-7.15, 5.06, 19.62], [-0.0, -0.0, 19.65], [-5.96, 3.37, 21.67], [-5.95, -1.71, 21.68], [-8.37, 1.71, 21.68], [-3.58, -0.0, 21.69], [-7.16, 0.0, 23.71], [-2.39, -1.69, 23.74], [-11.93, 1.69, 23.74], [-8.36, 1.68, 25.78], [-5.97, -1.68, 25.79], [-3.59, -0.01, 25.88], [-7.14, 0.04, 27.85], [-11.86, 1.59, 27.95], [-7.06, 4.89, 27.64], [-9.56, 3.33, 27.85], [-10.5, -0.57, 30.02], [-6.07, -1.65, 29.92], [-8.39, 1.7, 29.91], [-9.03, 2.37, 50.41], [-6.73, -0.89, 50.41], [-3.85, -1.46, 49.68], [-8.87, 0.05, 49.53], [-5.35, -0.04, 49.33], [-7.77, 3.39, 49.33], [-6.42, -3.28, 49.66], [-11.02, -1.47, 49.23], [-11.12, 1.2, 48.37], [-8.53, -2.46, 48.37], [-8.75, 2.97, 47.62], [-6.07, -0.81, 47.62], [-8.75, 0.13, 46.99], [-8.68, -4.87, 46.62], [-7.67, -1.63, 46.64], [-10.05, 1.74, 46.64], [-6.63, 1.63, 46.55], [-6.6, -3.41, 46.3], [-11.26, 0.54, 45.43], [-9.2, -2.37, 45.43], [-8.87, 2.23, 45.01], [-6.82, -0.68, 45.01], [-4.17, -1.69, 44.16], [-9.02, -0.06, 43.86], [-5.29, 0.05, 43.81], [-7.67, 3.42, 43.81], [-6.32, -3.21, 43.76], [-11.18, -1.59, 43.46], [-11.24, 1.24, 42.62], [-8.53, -2.59, 42.62], [-8.86, 2.93, 42.2], [-6.14, -0.9, 42.19], [-8.79, 0.1, 41.35], [-8.71, -4.9, 41.05], [-7.67, -1.64, 41.0], [-10.06, 1.74, 41.0], [-6.64, 1.63, 40.95], [-6.56, -3.37, 40.65], [-11.26, 0.54, 39.81], [-9.2, -2.37, 39.8], [-8.87, 2.23, 39.38], [-6.82, -0.68, 39.38], [-4.17, -1.69, 38.54], [-9.02, -0.06, 38.24], [-5.29, 0.05, 38.19], [-7.67, 3.42, 38.19], [-6.32, -3.21, 38.14], [-11.18, -1.59, 37.84], [-11.24, 1.24, 36.99], [-8.53, -2.59, 36.99], [-8.81, 2.91, 36.53], [-6.16, -0.87, 36.54], [-8.83, 0.08, 35.62], [-8.74, -4.9, 35.4], [-7.66, -1.67, 35.38], [-10.07, 1.75, 35.41], [-6.62, 1.68, 35.3], [-6.58, -3.39, 35.06], [-11.35, 0.59, 34.23], [-9.15, -2.43, 34.11], [-9.0, 2.24, 33.65], [-6.88, -0.73, 33.69], [-4.46, -1.88, 32.99], [-9.05, -0.07, 32.85], [-5.33, 0.0, 32.63], [-7.72, 3.46, 32.52], [-6.44, -3.59, 32.57], [-11.63, -1.9, 32.84], [-11.08, 0.73, 31.43], [-9.5, -1.88, 31.15], [-4.26, 5.74, 50.41], [-1.96, 2.48, 50.41], [-8.62, -4.84, 49.68], [-4.09, 3.42, 49.53], [-10.12, -3.41, 49.33], [-12.54, 0.02, 49.33], [-1.65, 0.09, 49.66], [-6.24, 1.9, 49.23], [-6.35, 4.57, 48.37], [-3.76, 0.91, 48.37], [-13.52, -0.4, 47.62], [-10.84, -4.19, 47.62], [-3.98, 3.51, 46.99], [-3.9, -1.5, 46.62], [-2.9, 1.74, 46.64], [-5.28, 5.11, 46.64], [-11.4, -1.74, 46.55], [-1.83, -0.03, 46.3], [-6.48, 3.92, 45.43], [-4.43, 1.0, 45.43], [-4.1, 5.6, 45.01], [-2.04, 2.69, 45.01], [-8.94, -5.06, 44.16], [-4.25, 3.31, 43.86], [-10.06, -3.32, 43.81], [-12.44, 0.05, 43.81], [-1.55, 0.16, 43.76], [-6.41, 1.79, 43.46], [-6.47, 4.62, 42.62], [-3.76, 0.78, 42.62], [-13.63, -0.44, 42.2], [-10.92, -4.28, 42.19], [-4.02, 3.48, 41.35], [-3.94, -1.52, 41.05], [-2.9, 1.74, 41.0], [-5.28, 5.11, 41.0], [-11.41, -1.75, 40.95], [-1.78, -0.0, 40.65], [-6.48, 3.92, 39.81], [-4.43, 1.0, 39.8], [-4.1, 5.6, 39.38], [-2.04, 2.69, 39.38], [-8.94, -5.06, 38.54], [-4.25, 3.31, 38.24], [-10.06, -3.32, 38.19], [-12.44, 0.05, 38.19], [-1.55, 0.16, 38.14], [-6.41, 1.79, 37.84], [-6.47, 4.62, 36.99], [-3.76, 0.78, 36.99], [-13.55, -0.49, 36.51], [-10.94, -4.18, 36.52], [-4.04, 3.47, 35.5], [-3.95, -1.53, 35.47], [-2.89, 1.72, 35.4], [-5.3, 5.13, 35.39], [-11.34, -1.73, 35.38], [-1.75, 0.02, 35.23], [-6.62, 4.12, 34.13], [-4.35, 0.83, 34.25], [-4.44, 5.78, 33.6], [-1.94, 2.34, 33.62], [-8.73, -4.89, 32.75], [-4.14, 3.22, 32.66], [-10.12, -3.29, 32.5], [-12.48, -0.03, 32.63], [-1.75, 0.02, 32.76], [-6.34, 1.88, 32.58], [-7.15, 4.88, 31.18], [-3.88, 0.72, 31.46]], "relaxed_positions_A": [[-9.68, -1.78, 7.19], [-4.63, 1.78, 7.2], [-11.93, -3.37, 7.74], [-3.58, 0.0, 9.24], [-1.13, 1.58, 9.45], [-13.18, -1.58, 9.45], [-5.96, 3.37, 9.24], [-11.93, -3.37, 11.44], [-4.76, 1.71, 11.37], [-9.55, -1.71, 11.37], [-13.12, -1.69, 13.44], [-1.19, 1.69, 13.44], [-5.96, 3.37, 13.47], [-2.38, 3.37, 15.49], [-9.56, -1.66, 15.5], [-4.75, 1.66, 15.5], [-4.77, 6.75, 15.51], [-5.96, 3.37, 17.53], [-1.19, 1.69, 17.56], [-13.12, -1.69, 17.56], [-4.77, 1.69, 19.62], [-9.54, -1.69, 19.62], [-7.16, 0.0, 19.65], [-8.35, -3.37, 21.67], [-3.56, 5.03, 21.68], [-10.75, -5.03, 21.68], [-10.73, 0.0, 21.69], [0.0, 0.0, 23.71], [-9.54, -1.69, 23.74], [-4.77, 1.69, 23.74], [-1.21, 1.72, 25.81], [-3.58, 5.09, 25.83], [-10.73, 0.02, 25.85], [-14.26, 0.08, 27.84], [-4.67, 1.63, 28.0], [-9.43, -1.81, 27.64], [-2.4, 3.39, 27.84], [-3.31, -0.51, 30.05], [-3.71, 5.15, 29.95], [-10.74, -4.93, 29.94], [-2.52, -1.78, 7.19], [-11.78, 1.78, 7.2], [-4.77, -3.37, 7.74], [-10.74, 0.0, 9.24], [-8.29, 1.58, 9.45], [-6.03, -1.58, 9.45], [-8.35, -3.37, 9.24], [-4.77, -3.37, 11.44], [-7.15, -5.04, 11.37], [-7.16, 5.04, 11.37], [-5.96, -1.69, 13.44], [-8.35, 1.69, 13.44], [-8.35, -3.37, 13.47], [-4.77, -3.37, 15.49], [-2.4, -1.66, 15.5], [-11.91, 1.66, 15.5], [-7.16, 0.0, 15.51], [-8.35, -3.37, 17.53], [-8.35, 1.69, 17.56], [-5.96, -1.69, 17.56], [-7.16, -5.06, 19.62], [-7.15, 5.06, 19.62], [0.0, 0.0, 19.65], [-5.96, 3.37, 21.67], [-5.95, -1.71, 21.68], [-8.37, 1.71, 21.68], [-3.58, 0.0, 21.69], [-7.16, 0.0, 23.71], [-2.39, -1.69, 23.74], [-11.93, 1.69, 23.74], [-8.36, 1.73, 25.81], [-5.97, -1.64, 25.85], [-3.58, 0.02, 25.86], [-7.11, 0.11, 27.86], [-11.84, 1.63, 27.96], [-7.05, 4.94, 27.66], [-9.56, 3.38, 27.85], [-10.46, -0.52, 30.01], [-6.09, -1.57, 29.99], [-8.39, 1.79, 29.96], [-9.05, 2.29, 50.39], [-6.75, -0.96, 50.39], [-3.87, -1.54, 49.67], [-8.89, -0.03, 49.52], [-5.36, -0.11, 49.32], [-7.79, 3.32, 49.32], [-6.44, -3.35, 49.65], [-11.04, -1.55, 49.21], [-11.14, 1.13, 48.35], [-8.55, -2.53, 48.35], [-8.77, 2.9, 47.61], [-6.09, -0.89, 47.61], [-8.77, 0.06, 46.98], [-8.7, -4.95, 46.61], [-7.69, -1.71, 46.63], [-10.07, 1.66, 46.63], [-6.65, 1.56, 46.54], [-6.62, -3.48, 46.29], [-11.28, 0.47, 45.42], [-9.22, -2.44, 45.41], [-8.89, 2.16, 44.99], [-6.83, -0.76, 44.99], [-4.19, -1.76, 44.15], [-9.04, -0.13, 43.85], [-5.31, -0.02, 43.8], [-7.69, 3.35, 43.8], [-6.34, -3.28, 43.75], [-11.2, -1.66, 43.45], [-11.26, 1.17, 42.6], [-8.55, -2.66, 42.6], [-8.87, 2.86, 42.18], [-6.16, -0.98, 42.18], [-8.81, 0.03, 41.34], [-8.73, -4.97, 41.04], [-7.69, -1.71, 40.99], [-10.08, 1.66, 40.99], [-6.66, 1.55, 40.94], [-6.58, -3.45, 40.64], [-11.28, 0.47, 39.79], [-9.22, -2.44, 39.79], [-8.89, 2.16, 39.37], [-6.83, -0.76, 39.37], [-4.19, -1.76, 38.53], [-9.04, -0.13, 38.23], [-5.31, -0.02, 38.18], [-7.69, 3.35, 38.18], [-6.34, -3.28, 38.13], [-11.2, -1.66, 37.83], [-11.26, 1.17, 36.98], [-8.55, -2.66, 36.98], [-8.86, 2.84, 36.55], [-6.18, -0.99, 36.57], [-8.84, 0.0, 35.66], [-8.78, -4.99, 35.34], [-7.67, -1.73, 35.37], [-10.09, 1.68, 35.39], [-6.64, 1.62, 35.23], [-6.59, -3.46, 35.05], [-11.35, 0.51, 34.23], [-9.14, -2.48, 34.09], [-8.97, 2.18, 33.7], [-6.86, -0.72, 33.76], [-4.49, -1.96, 32.98], [-9.03, -0.12, 32.85], [-5.32, -0.06, 32.61], [-7.72, 3.42, 32.48], [-6.43, -3.67, 32.53], [-11.64, -1.98, 32.83], [-11.02, 0.72, 31.48], [-9.5, -1.84, 31.15], [-4.28, 5.67, 50.39], [-1.98, 2.41, 50.39], [-8.64, -4.91, 49.67], [-4.11, 3.35, 49.52], [-10.14, -3.48, 49.32], [-12.56, -0.05, 49.32], [-1.67, 0.02, 49.65], [-6.26, 1.83, 49.21], [-6.36, 4.5, 48.35], [-3.78, 0.84, 48.35], [-13.54, -0.48, 47.61], [-10.86, -4.26, 47.61], [-4.0, 3.43, 46.98], [-3.92, -1.57, 46.61], [-2.92, 1.67, 46.63], [-5.3, 5.03, 46.63], [-11.42, -1.81, 46.54], [-1.85, -0.11, 46.29], [-6.5, 3.84, 45.42], [-4.45, 0.93, 45.41], [-4.12, 5.53, 44.99], [-2.06, 2.61, 44.99], [-8.96, -5.13, 44.15], [-4.27, 3.24, 43.85], [-10.08, -3.4, 43.8], [-12.46, -0.02, 43.8], [-1.57, 0.09, 43.75], [-6.43, 1.71, 43.45], [-6.49, 4.54, 42.6], [-3.78, 0.71, 42.6], [-13.65, -0.52, 42.18], [-10.94, -4.35, 42.18], [-4.04, 3.4, 41.34], [-3.96, -1.6, 41.04], [-2.92, 1.66, 40.99], [-5.3, 5.04, 40.99], [-11.43, -1.82, 40.94], [-1.8, -0.08, 40.64], [-6.5, 3.84, 39.79], [-4.45, 0.93, 39.79], [-4.12, 5.53, 39.37], [-2.06, 2.61, 39.37], [-8.96, -5.13, 38.53], [-4.27, 3.24, 38.23], [-10.08, -3.4, 38.18], [-12.46, -0.02, 38.18], [-1.57, 0.09, 38.13], [-6.43, 1.71, 37.83], [-6.49, 4.54, 36.98], [-3.78, 0.71, 36.98], [-13.59, -0.56, 36.54], [-10.96, -4.26, 36.54], [-4.06, 3.4, 35.54], [-3.97, -1.61, 35.43], [-2.91, 1.65, 35.38], [-5.31, 5.05, 35.37], [-11.36, -1.82, 35.34], [-1.75, -0.04, 35.25], [-6.64, 4.07, 34.12], [-4.36, 0.75, 34.26], [-4.4, 5.74, 33.66], [-1.92, 2.31, 33.67], [-8.74, -4.97, 32.75], [-4.12, 3.12, 32.58], [-10.12, -3.33, 32.44], [-12.47, -0.1, 32.59], [-1.68, 0.0, 32.76], [-6.32, 1.83, 32.59], [-7.14, 4.92, 31.21], [-3.82, 0.71, 31.52]], "largest_force_eV_per_A": 0.05}, "notes_on_the_results": {"warnings": ["r²SCAN all but closes Sc₂Te₃'s gap, so its edges are less sure.", "In r²SCAN's narrower gaps the two crystals' bands overlap, so charge that passes between them may make the offsets too small.", "The interface has rearranged, moving an atom of O in SrSnO₃ by 1.3 Å. The work includes that, and another search could end elsewhere."]}, "run_times": ["structure search with the learned potential PET-MAD and D3 (220 atoms): 433 s on 16 vCPUs (Intel Xeon).", "r²SCAN+rVV10 potentials and edges of a bulk crystal in our DFT code, 2 runs (20 atoms): 15 to 26 s each on 16 vCPUs (AMD EPYC, Intel Xeon).", "HSE06 band edges of a bulk crystal in our DFT code, 2 runs (20 atoms): 12 to 36 s each on 60 vCPUs (AMD EPYC).", "r²SCAN+rVV10 relaxation of a slab in our DFT code, 5 runs (80 to 220 atoms): 72 to 1,321 s each on 16 vCPUs (AMD EPYC, Intel Xeon).", "r²SCAN+rVV10 single point of a slab in our DFT code, 5 runs (80 to 220 atoms): 83 to 648 s each on 16 vCPUs (AMD EPYC, Intel Xeon)."]}